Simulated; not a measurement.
{"formula": "Na2Pd3O7", "space_group": "P-1", "property": "orbital make-up of the electronic states", "method": {"name": "r²SCAN, with Löwdin's projections of the states", "program": "our DFT code", "known_error": "In our tests on 61 crystals, our DFT code and VASP agreed within 0.05 eV on a centre and 1 point on a share nine times in ten, but another choice of orbitals often changes a share by 10 to 60% of itself, and typically moves a centre by 0.1 eV, or by 0.3 for an early metal's d and 0.7 for a metal's p."}, "notes": ["Our DFT code projects the states on free atoms' orbitals, made orthogonal by Löwdin's method, and our own script averages over energy, so counts and shares are approximate.", "A shell's centre is the mean energy of the middle 80% of its filled states, over all its element's atoms, and its marks are the means around their 10% and 90% points. Its count includes its share of the bonds, so a formally empty shell has one too.", "What a shell has below the lowest energy that is counted, as in the 2s bands of N, O and F, is left out, so its count can be short.", "Energies are from the valence-band top, and states are counted down to −12 eV. A shell may have gaps between its marks, so its centre is a mean and needn't be a level. Weight in a distant band can pull a mark far out, and the centre too.", "The shares of the highest filled and the lowest empty state are means over any states that are degenerate with them. Those within 0.3 eV can differ, since a flatter band nearby can outweigh that state.", "The rest of the states lies in shells that aren't named, such as most elements' outer s, or in no orbital, as between the atoms. Most metals' empty p shells aren't projected on, so their neighbours' counts and shares take in part of that weight.", "The remaining notes are on the crystal's structure and ground state.", "In our tests on compounds of Rh, Ir, Pd, Pt or Au with oxygen or a halogen, the gap in r²SCAN was typically 30 to 50% narrower than HSE06's, which may itself be too wide."], "structure": {"cell": {"a": 6.939, "b": 6.736, "c": 8.001, "alpha": 102.6, "beta": 111.61, "gamma": 107.96}, "sites": [["Na", "2i", 0.1607, 0.1643, 0.4401], ["Na", "2i", 0.2154, 0.3174, 0.028], ["Pd", "2i", 0.1435, 0.6411, 0.4243], ["Pd", "2i", 0.2822, 0.7851, 0.8565], ["Pd", "2i", 0.4276, 0.9268, 0.2829], ["O", "2i", 0.0491, 0.3476, 0.2253], ["O", "2i", 0.1115, 0.8073, 0.2482], ["O", "2i", 0.1872, 0.503, 0.6345], ["O", "2i", 0.2321, 0.9241, 0.6468], ["O", "2i", 0.368, 0.674, 0.0667], ["O", "2i", 0.3782, 0.0641, 0.0796], ["O", "2i", 0.4744, 0.7891, 0.4852]], "relaxed_in": "r²SCAN", "starting_structure": "a guess, made by putting other elements into another crystal's structure, and relaxing or resizing it with learned potentials"}, "values": {"filled_shells": {"Pd 4d": {"electrons_per_atom": 7.9, "centre_eV": -4.02, "lower_mark_eV": -6.6, "upper_mark_eV": -1.1}, "O 2p": {"electrons_per_atom": 4.9, "centre_eV": -3.29, "lower_mark_eV": -6.3, "upper_mark_eV": -0.7}}, "shares_within_0.3_eV_of_the_valence_band_top_percent": {"O 2p": 67, "Pd 4d": 30, "the rest": 4}, "shares_within_0.3_eV_of_the_conduction_band_bottom_percent": {"Pd 4d": 46, "O 2p": 45, "the rest": 9}, "shares_of_the_highest_filled_state_percent": {"O 2p": 69, "Pd 4d": 29, "the rest": 2}, "shares_of_the_lowest_empty_state_percent": {"Pd 4d": 46, "O 2p": 42, "the rest": 12}}, "ground_state": {"method": "r²SCAN", "program": "our DFT code", "energy_above_hull_meV_per_atom": 0, "magnetic_order": "none"}, "run_times": {"this_property": ["Our DFT code, r²SCAN single point with density of states (24 atoms, 100 k-points, 800-point k-mesh for the density of states): 2.1 min on 16 vCPUs (Intel Xeon)."]}}